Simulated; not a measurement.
{"title": "H dissolved in RhAl, between its sites and at its vacancies", "series": ["H in intermetallic compounds, at vacancies", "H in intermetallic compounds, between the sites", "Light impurities in RhAl, at Al vacancies", "Light impurities in RhAl, at Rh vacancies", "Light impurities in RhAl, between the sites"], "method": "Plane-wave PAW DFT in VASP 6.6.1, in a neutral periodic cell of the ideal crystal, of fixed size, with no spin–orbit coupling. The supercells have no spin, though PBEsol tested the guest's main structures for a moment. The learned potentials PET-OMat-S 1.0 and PET-MAD-S 1.6 proposed structures and shaped the optimiser's steps, and give none of the values. r²SCAN relaxed them with quicker settings: a coarse 2×2×2 k-mesh, a smearing of 0.2 eV, a cutoff of 400 eV, and softer PAW datasets, some with fewer semicore shells. Those also gave the guest's force constants, by central differences with the host held still. Its final energies are single points at 500 eV, with the recommended or harder datasets, on a 5×5×5 mesh in the coarse mesh's density (Harris's energy), extrapolated from a smearing of 0.1 eV to none. For those each structure was given any symmetry that it had within 0.1 Å, and stretched to those datasets' lattice, which was relaxed at 800 eV. r²SCAN+rVV10, PBEsol and RPBE gave single points at those structures on the coarse mesh, stretched to each one's own lattice (for r²SCAN+rVV10 only to first order, by the pressure), and take r²SCAN's correction for the mesh and its force constants. Each relaxed its own gases and elements.", "search": "Each potential relaxed the guest from starts all over the crystal and within 2.8 Å of each vacancy, and shook the lowest forms. Forms with a neighbour of another element in the vacancy, and the guest at that neighbour's site, were also sought. r²SCAN screened the unlike low ones by single points, and relaxed the likeliest. A lower form can be missed, and the guest meets no other defect or guest. Twenty random cases were searched again, harder and from another seed but with the same potentials. They gave no lower interstitial, and one trap that was 0.04 eV lower. ", "definitions": "A solution energy is that of putting one guest atom in the crystal, in the lowest form found, and is positive where that costs energy. It's static unless it has the zero-point energies, of the guest and the gas alone. At a vacancy the guest may take the empty site or lie beside it, and the removed atom joins its own pure element (face-centred cubic Al; face-centred cubic Rh), so those energies are lower in a crystal that is poor in that element, and the sites are not for one equilibrium. A binding energy is that gained when an interstitial guest meets a vacancy that is already there. A solubility is the guests per host atom in equilibrium with 1 bar of each named gas, for an ideal gas and guests that don't meet. Above about −2 it only says how far the guest's activity must fall for the solution to be dilute, and any compound that the guest forms with the host would cap it. Values at a temperature count the guest's own harmonic vibrations and its equivalent places, but not the host's vibrations, expansion, melting or changes of phase, which can be worth a decade or two. A relaxation volume is the defect's swelling of the crystal at a fixed shape: the rise in the cell's pressure times its volume, over the bulk modulus for an even scaling of the perfect crystal. A free crystal's can differ much where the crystal is anisotropic or its atoms shift under pressure, and a small one even in sign. The strain energy is roughly what the even swelling would release, and hasn't been taken off.", "known_errors": "We found no sound measurement for this sort of guest and host, so these values are unchecked. In tests, a still finer mesh moved solution and binding energies by up to 0.07 eV (6%) in eight cases, harder datasets at 600 eV by up to 0.04 eV (1%) in six, and a self-consistent density moved five solution energies by up to 0.03 eV (1%). Seventeen metals' vacancies were within 3% of a second program's. The fine mesh's own correction can be 0.6 eV (20 to 60%), so the other methods, which borrow it, aren't wholly independent. The cell's size wasn't tested. Relaxation volumes come from the coarse mesh, and were up to 12% off for five interstitials, and probably about 20% for copper's vacancy, though one doubtful test gave 50%.", "host": {"name": "RhAl", "structure": "CsCl type", "space_group": "Pm-3m (221)", "r²SCAN lattice constants, Å": [2.979, 2.979, 2.979], "r²SCAN bulk modulus, under a uniform stretch with no relaxation, GPa": 214, "supercell": "108 sites, about 13 Å or more from their images", "formation energy, eV per atom": {"r²SCAN": -1.17, "r²SCAN+rVV10": -1.16, "PBEsol": -1.09, "RPBE": -1.07}, "r²SCAN mean Bader charges, e": {"Rh": -2.08, "Al": 2.08}}, "forms": {"as an interstitial": {"solution energy, eV": {"from H₂ gas": {"static": {"r²SCAN": 1.41, "r²SCAN+rVV10": 1.4, "PBEsol": 1.16, "RPBE": 1.41}, "with zero-point energies": {"r²SCAN": 1.45, "r²SCAN+rVV10": 1.44, "PBEsol": 1.21, "RPBE": 1.45}}}, "agreement": "r²SCAN, r²SCAN+rVV10, PBEsol and RPBE put the static solution energy from H₂ gas from 1.16 to 1.41 eV, a spread of 18% of r²SCAN's value.", "log₁₀ of the solubility in this form": {"under H₂": {"100 °C": {"r²SCAN": -22.0, "r²SCAN+rVV10": -21.8, "PBEsol": -18.7, "RPBE": -22.0}, "400 °C": {"r²SCAN": -13.4, "r²SCAN+rVV10": -13.3, "PBEsol": -11.6, "RPBE": -13.4}, "800 °C": {"r²SCAN": -9.4, "r²SCAN+rVV10": -9.4, "PBEsol": -8.3, "RPBE": -9.4}}}, "r²SCAN's lowest form": {"form": "The guest lies 1.49 Å from the nearest site, which is one of Rh.", "guest's nearest atoms' distances, Å": {"Rh": [1.64, 1.64]}, "guest's Bader charge, e": -0.38, "guest's Bader volume, Å³": 3.6, "quanta of the guest's vibrations, meV": [46, 46, 256], "relaxation volume, Å³": 4.6, "strain energy of the fixed cell, eV": 0.01, "atoms around the guest (x y z from it, Å)": "Rh 0.00 0.00 1.64; Rh 0.00 0.00 -1.64; Al -1.52 -1.52 0.00; Al 1.52 1.52 0.00; Al -1.52 1.52 0.00; Al 1.52 -1.52 0.00; Rh -2.97 0.00 -1.49; Rh 0.00 -2.97 -1.49; Rh -2.97 0.00 1.49; Rh 0.00 -2.97 1.49; Rh 0.00 2.97 -1.49; Rh 2.97 0.00 -1.49; Rh 0.00 2.97 1.49; Rh 2.97 0.00 1.49"}}, "at the Al vacancy": {"lone vacancy's formation energy, eV": {"r²SCAN": 2.05, "r²SCAN+rVV10": 2.14, "PBEsol": 2.15, "RPBE": 1.8}, "solution energy, with the making of the vacancy, eV": {"from H₂ gas": {"static": {"r²SCAN": 2.49, "r²SCAN+rVV10": 2.52, "PBEsol": 2.35, "RPBE": 2.37}, "with zero-point energies": {"r²SCAN": 2.52, "r²SCAN+rVV10": 2.56, "PBEsol": 2.38, "RPBE": 2.4}}}, "binding energy, eV": {"static": {"r²SCAN": 0.98, "r²SCAN+rVV10": 1.01, "PBEsol": 0.96, "RPBE": 0.84}, "with zero-point energies": {"r²SCAN": 0.98, "r²SCAN+rVV10": 1.02, "PBEsol": 0.97, "RPBE": 0.84}}, "agreement": "r²SCAN, r²SCAN+rVV10, PBEsol and RPBE put the static binding energy from 0.84 to 1.01 eV, a spread of 17% of r²SCAN's value.", "log₁₀ of the vacancies per host atom that would trap half of the guests": {"100 °C": {"r²SCAN": -14.3, "r²SCAN+rVV10": -14.8, "PBEsol": -14.2, "RPBE": -12.5}, "400 °C": {"r²SCAN": -8.3, "r²SCAN+rVV10": -8.6, "PBEsol": -8.2, "RPBE": -7.3}, "800 °C": {"r²SCAN": -5.5, "r²SCAN+rVV10": -5.7, "PBEsol": -5.5, "RPBE": -4.9}}, "in r²SCAN": {"form": "The guest lies 1.21 Å from the nearest site, which is one of Al. Site with no atom of its own within 0.7 Å: Al (1.2 Å from the guest).", "guest's nearest atoms' distances, Å": {"Rh": [1.76, 1.76], "Al": [2.05]}, "guest's Bader charge, e": -0.16, "guest's Bader volume, Å³": 4.1, "quanta of the guest's vibrations, meV": [56, 133, 145], "relaxation volume, Å³": -4.3, "strain energy of the fixed cell, eV": 0.01, "atoms around the guest (x y z from it, Å)": "Rh 1.48 -0.84 0.43; Rh -1.48 -0.84 0.43; Al 0.00 0.65 1.95; Al 0.00 -2.33 -1.07; Rh 1.50 2.12 0.46; Rh -1.50 2.12 0.46; Al 0.00 -2.35 1.94; Rh 1.50 -0.88 -2.54; Rh -1.50 -0.88 -2.54; Al -2.94 0.64 -1.06; Al 2.94 0.64 -1.06"}}, "at the Rh vacancy": {"lone vacancy's formation energy, eV": {"r²SCAN": 1.96, "r²SCAN+rVV10": 2.02, "PBEsol": 1.9, "RPBE": 1.78}, "solution energy, with the making of the vacancy, eV": {"from H₂ gas": {"static": {"r²SCAN": 2.51, "r²SCAN+rVV10": 2.53, "PBEsol": 2.25, "RPBE": 2.42}, "with zero-point energies": {"r²SCAN": 2.57, "r²SCAN+rVV10": 2.59, "PBEsol": 2.31, "RPBE": 2.49}}}, "binding energy, eV": {"static": {"r²SCAN": 0.87, "r²SCAN+rVV10": 0.89, "PBEsol": 0.81, "RPBE": 0.76}, "with zero-point energies": {"r²SCAN": 0.85, "r²SCAN+rVV10": 0.87, "PBEsol": 0.79, "RPBE": 0.74}}, "agreement": "r²SCAN, r²SCAN+rVV10, PBEsol and RPBE put the static binding energy from 0.76 to 0.89 eV, a spread of 15% of r²SCAN's value.", "log₁₀ of the vacancies per host atom that would trap half of the guests": {"100 °C": {"r²SCAN": -11.9, "r²SCAN+rVV10": -12.2, "PBEsol": -11.1, "RPBE": -10.4}, "400 °C": {"r²SCAN": -6.6, "r²SCAN+rVV10": -6.8, "PBEsol": -6.2, "RPBE": -5.8}, "800 °C": {"r²SCAN": -4.2, "r²SCAN+rVV10": -4.3, "PBEsol": -3.9, "RPBE": -3.7}}, "in r²SCAN": {"form": "The guest lies 1.34 Å from the nearest site, which is one of Rh. Site with no atom of its own within 0.7 Å: Rh (1.3 Å from the guest).", "guest's nearest atoms' distances, Å": {"Rh": [1.64], "Al": [2.1, 2.1, 2.1, 2.1]}, "guest's Bader charge, e": -0.49, "guest's Bader volume, Å³": 5.7, "quanta of the guest's vibrations, meV": [89, 89, 215], "relaxation volume, Å³": -1.9, "strain energy of the fixed cell, eV": 0.0, "atoms around the guest (x y z from it, Å)": "Rh 0.00 -1.64 0.00; Al 1.49 -0.10 1.49; Al -1.49 -0.10 -1.49; Al -1.49 -0.10 1.49; Al 1.49 -0.10 -1.49; Rh 0.00 1.33 3.01; Rh -3.01 1.33 0.00; Rh 0.00 1.33 -3.01; Rh 3.01 1.33 0.00; Rh 0.00 -1.64 -2.97; Rh 2.97 -1.64 0.00; Rh 0.00 -1.64 2.97; Rh -2.97 -1.64 0.00; Al -1.43 2.76 1.43; Al 1.43 2.76 -1.43; Al 1.43 2.76 1.43; Al -1.43 2.76 -1.43"}}}, "run_times": ["a perfect crystal, relaxed in r²SCAN in VASP, 4 runs (1 to 2 atoms): 44 to 87 s each on 32 vCPUs (AMD EPYC, Intel Xeon).", "a perfect crystal, relaxed in PBEsol in VASP, 3 runs (1 to 2 atoms): 27 to 45 s each on 32 vCPUs (AMD EPYC).", "a perfect crystal, relaxed in RPBE in VASP, 3 runs (1 to 2 atoms): 27 to 59 s each on 32 vCPUs (AMD EPYC).", "a perfect crystal, relaxed in r²SCAN+rVV10 in VASP, 3 runs (1 to 2 atoms): 52 to 92 s each on 32 vCPUs (AMD EPYC).", "a reference gas, relaxed in r²SCAN in VASP, with its vibrations (2 atoms): 197 s on 16 vCPUs (AMD EPYC).", "a reference gas, relaxed in PBEsol in VASP, with its vibrations (2 atoms): 195 s on 16 vCPUs (AMD EPYC).", "a reference gas, relaxed in RPBE in VASP, with its vibrations (2 atoms): 90 s on 16 vCPUs (AMD EPYC).", "a reference gas, relaxed in r²SCAN+rVV10 in VASP, with its vibrations (2 atoms): 550 s on 16 vCPUs (AMD EPYC).", "single points in r²SCAN and r²SCAN+rVV10 in VASP, with Bader charges by critic2, and r²SCAN's levels on the fine mesh, 7 runs (107 to 109 atoms): 2,044 to 5,131 s each on 32 vCPUs (AMD EPYC, Intel Xeon).", "a PBEsol single point in VASP, on the coarse mesh, 7 runs (107 to 109 atoms): 624 to 939 s each on 16 vCPUs (AMD EPYC, Intel Xeon).", "a RPBE single point in VASP, on the coarse mesh, 7 runs (107 to 109 atoms): 610 to 1,313 s each on 16 vCPUs (AMD EPYC, Intel Xeon).", "a search for forms and paths with the learned potential PET-OMat-S 1.0, which only proposes structures (109 atoms): 289 s on 8 vCPUs (AMD EPYC).", "a search for forms and paths with the learned potential PET-MAD-S 1.6, which only proposes structures (109 atoms): 260 s on 8 vCPUs (Intel Xeon).", "the choice of the next runs, with any further paths from the learned potential PET-OMat-S 1.0, 3 runs: 1 to 2 s each on 4 vCPUs (AMD EPYC).", "a r²SCAN single point in VASP, to screen a proposed structure, 10 runs (107 to 109 atoms): 380 to 664 s each on 16 vCPUs (AMD EPYC, Intel Xeon).", "a r²SCAN relaxation in VASP, with the guest's force constants, 4 runs (108 to 109 atoms): 1,092 to 2,113 s each on 32 vCPUs (AMD EPYC).", "a r²SCAN search for a saddle in VASP, with the guest's force constants and a descent to its ends (109 atoms): 3,085 s on 32 vCPUs (AMD EPYC).", "PBEsol single points in VASP, with and without spin, 4 runs (108 to 109 atoms): 910 to 1,319 s each on 16 vCPUs (AMD EPYC, Intel Xeon).", "a search for single sites' forms with the learned potential PET-MAD-S 1.6, which only proposes structures, 2 runs (107 atoms): 207 to 597 s each on 4 vCPUs (AMD EPYC).", "a search for single sites' forms with the learned potential PET-OMat-S 1.0, which only proposes structures, 2 runs (107 atoms): 274 to 475 s each on 4 vCPUs (AMD EPYC).", "a r²SCAN relaxation in VASP, 2 runs (107 atoms): 581 to 623 s each on 32 vCPUs (AMD EPYC, Intel Xeon).", "a search for the guest's forms at a vacancy with the learned potential PET-OMat-S 1.0, which only proposes structures, 4 runs (108 atoms): 80 to 237 s each on 8 vCPUs (AMD EPYC, Intel Xeon).", "a search for the guest's forms at a vacancy with the learned potential PET-MAD-S 1.6, which only proposes structures, 2 runs (108 atoms): 104 to 174 s each on 8 vCPUs (AMD EPYC, Intel Xeon)."]}